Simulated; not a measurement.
{"formula": "AgB2S4O16", "space_group": "P-1", "property": "effective masses", "method": {"name": "r²SCAN without spin–orbit coupling or phonons, as the bare bands' conductivity masses, averaged over each edge's carriers at 300 K", "program": "The DFT code and BoltzTraP2 26.3.1", "known_error": "We have no test on magnets or on bands as narrow as its electrons' and holes', whose masses depend strongly on the functional, and whose real carriers often hop as small polarons."}, "notes": ["A carrier's mass is the harmonic mean over directions.", "The distance to the next band is the least at one k-point, among the states within 0.1 eV of the edge.", "A density-of-states mass is that of one band with both spins which would hold as many carriers.", "The moments are held in their order, which a real crystal may have lost at 300 K. Another order, even of nearly the same energy, can halve or double a heavy mass.", "Values are capped at 50 mₑ. A heavier mass is only rough, and the interpolation's noise can make it far too light.", "Coordinates of k are in the reciprocal axes of the conventional cell.", "The remaining notes are on the crystal's structure and ground state.", "r²SCAN can choose the wrong magnetic order, or give one to a crystal that really has none."], "caution": "Some of these results are doubtful; see the notes after them.", "values": {"electron_mass_mₑ": 17, "electron_masses_by_direction_mₑ": {"at 18° from [01−1]": 8.3, "at 12° from [111]": 23, "at 9° from the normal to the bc plane": "over 50"}, "electron_density_of_states_mass_mₑ": 8.4, "effective_density_of_conduction_states_at_300_K_per_cm3": 6.1e+20, "conduction_bottom_at": "zone-boundary point k = (0.5, 0, 0.5)", "distance_to_the_next_conduction_band_of_its_spin_eV": "over 5", "distance_to_the_conduction_bottom_of_the_other_spin_eV": "over 5", "hole_mass_mₑ": 11, "hole_masses_by_direction_mₑ": {"at 12° from [01−1]": 5.0, "at 17° from a": 18, "at 10° from [1−1−1]": 35}, "hole_density_of_states_mass_mₑ": 6.4, "effective_density_of_valence_states_at_300_K_per_cm3": 4.1e+20, "valence_top_at": "Γ", "distance_to_the_next_valence_band_of_its_spin_eV": 0.22, "distance_to_the_valence_top_of_the_other_spin_eV": 0.22}, "structure": {"cell": {"a": 5.533, "b": 7.157, "c": 8.347, "alpha": 74.27, "beta": 69.74, "gamma": 85.89}, "sites": [["Ag", "1a", 0, 0, 0], ["B", "2i", 0.1031, 0.2705, 0.4766], ["S", "2i", 0.0865, 0.4361, 0.7351], ["S", "2i", 0.2686, 0.9943, 0.2981], ["O", "2i", 0.0804, 0.0784, 0.2137], ["O", "2i", 0.0769, 0.7063, 0.1082], ["O", "2i", 0.1152, 0.4334, 0.3237], ["O", "2i", 0.1668, 0.7965, 0.429], ["O", "2i", 0.2174, 0.3328, 0.5888], ["O", "2i", 0.2772, 0.5375, 0.7574], ["O", "2i", 0.2793, 0.1198, 0.4172], ["O", "2i", 0.478, 0.0326, 0.8117]], "relaxed_in": "r²SCAN", "starting_structure": "a guess, made by putting other elements into another crystal's structure, and relaxing or resizing it with learned potentials"}, "ground_state": {"method": "r²SCAN", "program": "dft", "energy_above_hull_meV_per_atom": 0, "magnetic_order": "ferromagnetic", "kind_of_order_is_decided_in_this_method": false}, "notes_on_the_results": {"notes": ["Electrons, whose edge lies at the zone-boundary point k = (0.5, 0, 0.5): 8.33 mₑ at 18° from [01−1], 22.6 at 12° from [111] and 110 at 9° from the normal to the bc plane, with a harmonic mean of 17.3. Their density-of-states mass, that of one band with both spins which would hold as many carriers as all their valleys do, is 8.43 mₑ. At the edge's own wavevector, the next band of its spin lies 6.42 eV higher. Among the states within 0.1 eV of the edge, that vertical distance falls to about 5.24 eV. The other spin's edge lies about 5.22 eV higher.", "The gap of these bands, 0.99 eV, is well under HSE06's, 2.41, so their edges may be other states than the real ones, or have other shapes.", "The remaining notes are on the crystal's structure and ground state.", "The magnetic order is undecided, since the lowest states are too close to rank with confidence.", "The gap depends on the order: in r²SCAN and on the same k-points, another state, with opposed spins and no net moment, has a gap that is 0.06 eV wider.", "Without a U, the gap in r²SCAN of a compound with moments on an open d shell can be several times too narrow."]}, "run_times": {"this_property": ["r²SCAN single point with band energies, 4 runs (23 atoms, 168 k-points, spin-polarised): from 35 s (bands at 101 k-points) to 56 s (bands at 320 k-points) on 16 vCPUs (AMD EPYC), summing to 3.1 min.", "BoltzTraP2, band interpolation and Boltzmann transport (23 atoms, 7 bands, 364 irreducible k-points): 5 s on 4 vCPUs (AMD EPYC).", "Together these used 50 vCPU-minutes."]}}